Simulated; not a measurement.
{"material": "Fm-3m ZrN(100) on Fm-3m Li₃Sb(100)", "family": "metals on semiconductors and insulators", "design": {"substrate": "Li3Sb", "film": "ZrN", "fit": 1}, "method": "One abrupt interface between two stoichiometric slabs in vacuum, at 0 K, with the film strained to the substrate. Indices are on the axes of each space group's standard setting. Each crystal was relaxed beforehand in r²SCAN+rVV10 in VASP. The learned potential PET-MAD ranked its faces and endings, and with D3 chose the arrangement, and but for magnetic metals and some other magnets set the film's thinning and inner displacements and each slab's far face, which DFT holds as they are. r²SCAN+rVV10 in our DFT code (PAW, 480 eV, dipole correction) relaxed up to 6 Å on each side of the interface, and the same atoms of each slab alone, for up to three pairs of endings. The values are those of the pair with the highest work of separation less the cost of its two cuts, which is the potential's less what the bare slabs gain in DFT. Band edges are those of the unstrained bulk crystals in HSE06, plus any spin–orbit shift from r²SCAN in VASP, lined up by the atoms' potentials in each slab's middle, and followed to the interface along any field there.", "check_against_measurements": {"summary": "The barriers were compared with published measurements on 249 pairs, whatever face was measured and with a pair's two barriers related by its measured gap, and were 0.45 eV off for electrons and 0.53 for holes (root mean square), with the largest misses on wide gaps. Their differences between two substrates under one metal beat predicting none, though for electrons only narrowly without the gaps of over 5 eV, but those between two metals on one substrate didn't: they were 0.44 eV off against 0.38, though 70% of those measured at 0.2 eV or more had the right sign. The works were compared with those of 62 pairs, mostly from liquid drops on ceramics or glass and then raised by 28% (the median by which the solid metals' calculated surface energies exceed their liquids' measured surface tensions), and were 0.76 J/m² too high on average, most of all on nitrides, SiC and diamond, and their differences were worse than predicting none (1.04 against 0.54 J/m²). The dipole is unchecked. Where two metals' barriers were calculated to differ by 0.65 eV or more, the measured difference was typically a third of that, so a ranking of metals is the calculation's, and may not hold in real contacts. The 25 electron barriers that were calculated at 0.6 eV or less, with 1.5 eV or more for holes, were 0.5 eV too low on average. About a fifth of the library was added after this comparison: most of its magnets, ordered alloys and semimetals, every crystal of over 24 atoms, and those with Pr, Nd or a noble gas. Eleven electron barriers with those metals, seven of them Cr's, were then 0.77 eV off, or 0.43 without Cr on BN, which was 2.2 eV too low. Three more were stopped unfinished.", "properties": {"electron barrier": {"bar": "missed, with an error in a change of substrate of 0.63 eV, against a bar of 0.40 and 1.31 for predicting no change", "least_change_taken_as_resolved": "0.65 eV"}, "hole barrier": {"bar": "missed, with an error in a change of substrate of 0.80 eV, against a bar of 0.40 and 1.71 for predicting no change", "least_change_taken_as_resolved": "0.8 eV"}}, "failed": {"a barrier's change between two metals on one substrate": "an error of 0.44 eV, against a bar of 0.40 and 0.38 for predicting no change", "work of separation": "an error in a change of 1.04 J/m², against a bar of 0.45 and 0.54 for predicting no change"}}, "known_limit": "Against measurements of liquid metals on crystals with a gap, this method's works of separation did worse than predicting no change. They are those of ideal, clean faces, and can be many times the measured ones, above all on diamond, SiC and nitrides. Our DFT code often warns that a k-mesh, which is shifted off Γ, lacks the crystal's symmetry. For 107 bulk crystals with that warning, the HSE06 gaps were within 0.1 eV of VASP's. Its effect on the slabs is untested.", "warnings": ["Nothing tests how far the two crystals would react in time, or whether this interface could be grown. Other faces, endings or oxygen contents can give very different values."], "caution": "Some of these results are doubtful; see the notes after them.", "substrate": {"formula": "Li3Sb", "space_group": "Fm-3m", "lattice_lengths_A": [6.526, 6.526, 6.526], "face": "(100)", "cells_in_the_ending": 1, "outer_planes_before_relaxing": "Li, LiSb at 1.6 Å (the cut goes through a plane of Li₂, and leaves it partly filled, with Li)", "on_the_relaxed_bare_face": "each element's outermost atom lies at a depth of 0.0 Å for Li and 1.4 Å for Sb", "hse06_gap_eV": 1.03, "r2scan_rvv10_gap_without_spin_orbit_coupling_eV": 1.08, "spin_orbit_coupling_included": true, "bare_ionisation_energy_eV": 2.72, "bare_electron_affinity_eV": 1.69}, "film": {"formula": "ZrN", "space_group": "Fm-3m", "lattice_lengths_A": [4.58, 4.58, 4.58], "face": "(100)", "cells_in_the_ending": 1, "outer_planes_before_relaxing": "ZrN, ZrN at 2.3 Å", "on_the_relaxed_bare_face": "each element's outermost atom lies at a depth of 0.0 Å for N and 0.2 Å for Zr", "note": "The lattice lengths are the unstrained crystal's, and the bare levels the strained film's.", "bare_work_function_eV": 2.16}, "fit": "2 cells of ZrN(100) on 1 of Li₃Sb(100), with [010] along [011], in 21.3 Å² and 52 atoms; the film is strained by +0.8% and +0.8% in the plane and +0.0% along its normal", "values": {"electron_barrier_eV": 0.15, "hole_barrier_eV": 0.88, "work_of_separation_J_per_m2": 1.29, "shortest_distance_across_A": 1.95, "interface_dipole_eV": 0.32}, "standard_errors": {}, "definitions": {"electron_barrier_eV": "The substrate's conduction edge less the Fermi level.", "hole_barrier_eV": "The Fermi level less the substrate's valence edge.", "work_of_separation_J_per_m2": "The energy to part the interface into two relaxed slabs, with the film still strained.", "shortest_distance_across_A": "The shortest distance between an atom of the substrate and one of the film.", "interface_dipole_eV": "How far joining raises the film's levels against the substrate's, from where a common vacuum level puts them."}, "search": ["the learned potential PET-MAD, with D3's dispersion, relaxed 32 placings, and has a work of separation of 1.46 J/m² for this one", "Li₃Sb ends, before relaxing and in one cell of its face, in Li, LiSb at 1.6 Å (the cut goes through a plane of Li₂, and leaves it partly filled, with Li)", "ZrN ends, before relaxing and in one cell of its face, in ZrN, ZrN at 2.3 Å"], "other_endings": [], "bonding": "shortest distance across 1.95 Å (N–Li, the film's atom first); contacts within 1.17 times their covalent radii and 0.7 Å of both atoms' shortest: N–Li 4.7 per nm² at 1.95 Å, Zr–Sb 4.7 per nm² at 3.22 Å, Zr–Li 4.7 per nm² at 3.54 Å", "structure": {"cell_A": [[4.614, 0.0, 0.0], [0.0, 4.614, 0.0], [0.0, 0.0, 50.4]], "symbols": "Li Li Sb Li Li Li Sb Li Li Li Sb Li Li Li Sb Li Li Li Sb Li Li Li Sb Li Li Li Sb Li Zr N Zr N Zr N Zr N Zr N Zr N Zr N Zr N Zr N Zr N Zr N Zr N", "substrate_atoms": 28, "positions_from_the_learned_potential_A": [[0.0, 2.28, 7.37], [0.0, 4.6, 9.06], [2.31, 2.32, 8.75], [2.31, 0.01, 10.41], [0.0, 2.3, 10.45], [2.31, 2.31, 12.03], [4.61, 0.0, 12.05], [0.0, 2.31, 13.64], [2.31, 0.0, 13.64], [0.0, 0.0, 15.27], [2.31, 2.31, 15.27], [2.31, 0.0, 16.9], [0.0, 2.31, 16.9], [2.31, 2.31, 18.53], [0.0, 0.0, 18.53], [0.0, 2.31, 20.16], [2.31, 0.0, 20.16], [0.0, 0.0, 21.79], [2.31, 2.31, 21.79], [2.31, 0.0, 23.42], [0.0, 2.31, 23.42], [2.26, 2.29, 25.02], [0.02, 0.01, 25.03], [4.55, 2.32, 26.61], [2.39, 4.61, 26.64], [0.22, 0.02, 27.98], [2.21, 2.31, 28.28], [4.51, 2.32, 29.55], [4.52, 2.32, 42.83], [2.21, 2.32, 43.03], [4.52, 0.01, 40.66], [4.52, 2.32, 40.69], [4.52, 2.32, 38.38], [2.21, 2.32, 38.38], [4.52, 0.01, 36.09], [4.52, 2.32, 36.09], [4.52, 2.32, 33.81], [4.52, 0.01, 33.78], [4.52, 0.01, 31.63], [4.51, 2.32, 31.49], [2.21, 0.01, 42.83], [4.52, 0.01, 43.03], [2.21, 2.32, 40.66], [2.21, 0.01, 40.69], [2.21, 0.01, 38.38], [4.52, 0.01, 38.38], [2.21, 2.32, 36.09], [2.21, 0.01, 36.09], [2.21, 0.01, 33.82], [2.21, 2.32, 33.75], [2.21, 2.32, 31.49], [2.21, 0.01, 31.57]], "relaxed_positions_A": [[0.0, 2.28, 7.37], [0.0, 4.6, 9.06], [2.31, 2.32, 8.75], [2.31, 0.01, 10.41], [0.0, 2.3, 10.45], [2.31, 2.31, 12.03], [4.61, 0.0, 12.05], [0.0, 2.31, 13.64], [2.31, 0.0, 13.64], [0.0, 0.0, 15.27], [2.31, 2.31, 15.27], [2.31, 0.0, 16.9], [0.0, 2.31, 16.9], [2.31, 2.31, 18.53], [0.0, 0.0, 18.53], [0.0, 2.31, 20.16], [2.31, 0.0, 20.16], [0.0, 0.0, 21.79], [2.31, 2.31, 21.79], [2.31, 0.0, 23.42], [0.0, 2.31, 23.42], [2.25, 2.3, 25.06], [0.02, 0.0, 25.05], [4.56, 2.31, 26.66], [2.39, 4.62, 26.69], [0.23, 0.01, 28.11], [2.22, 2.31, 28.31], [4.52, 2.32, 29.59], [4.52, 2.32, 42.85], [2.21, 2.31, 43.04], [4.52, 0.01, 40.67], [4.52, 2.31, 40.7], [4.52, 2.32, 38.4], [2.21, 2.32, 38.4], [4.52, 0.01, 36.11], [4.52, 2.32, 36.11], [4.52, 2.32, 33.85], [4.52, 0.01, 33.76], [4.51, 0.01, 31.63], [4.52, 2.32, 31.54], [2.21, 0.01, 42.85], [4.52, 0.01, 43.04], [2.21, 2.31, 40.67], [2.21, 0.01, 40.7], [2.21, 0.01, 38.4], [4.52, 0.01, 38.4], [2.21, 2.32, 36.11], [2.21, 0.01, 36.11], [2.21, 0.01, 33.87], [2.21, 2.32, 33.74], [2.21, 2.32, 31.53], [2.21, 0.01, 31.62]], "largest_force_eV_per_A": 0.023}, "notes_on_the_results": {"warnings": ["Li₃Sb's bare levels, and so the dipole, are those of its partly filled plane, and may be far from a real surface's. So may the line-up, where the crystals hardly bond."]}, "run_times": ["structure search with the learned potential PET-MAD and D3 (52 atoms): 92 s on 16 vCPUs (AMD EPYC).", "r²SCAN+rVV10 potentials and edges of a bulk crystal in our DFT code (4 atoms): 6 s on 16 vCPUs (AMD EPYC).", "HSE06 band edges of a bulk crystal in our DFT code (4 atoms): 6 s on 16 vCPUs (AMD EPYC).", "r²SCAN+rVV10 relaxation of a slab in our DFT code, 3 runs (24 to 52 atoms): 32 to 62 s each on 16 vCPUs (AMD EPYC, Intel Xeon).", "r²SCAN+rVV10 single point of a slab in our DFT code, 3 runs (24 to 52 atoms): 21 to 90 s each on 16 vCPUs (AMD EPYC)."]}